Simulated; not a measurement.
{"material": "F-43m ZrCoBi(100) on Fm-3m NaF(100)", "family": "junctions of semiconductors and insulators", "design": {"substrate": "NaF", "film": "ZrCoBi", "fit": 1}, "method": "One abrupt interface between two stoichiometric slabs in vacuum, at 0 K, with the film strained to the substrate. Indices are on the axes of each space group's standard setting. Each crystal was relaxed beforehand in r²SCAN+rVV10 in VASP. The learned potential PET-MAD ranked its faces and endings, and with D3 chose the arrangement, and but for magnetic metals and some other magnets set the film's thinning and inner displacements and each slab's far face, which DFT holds as they are. r²SCAN+rVV10 in our DFT code (PAW, 480 eV, dipole correction) relaxed up to 6 Å on each side of the interface, and the same atoms of each slab alone, for up to three pairs of endings. The values are those of the pair with the highest work of separation less the cost of its two cuts, which is the potential's less what the bare slabs gain in DFT. Band edges are those of the unstrained bulk crystals in HSE06, plus any spin–orbit shift from r²SCAN in VASP, lined up by the atoms' potentials in each slab's middle, and followed to the interface along any field there.", "check_against_measurements": {"summary": "The valence offsets were compared with published measurements on 103 pairs, whatever face was measured, and the conduction offsets on 40, many of them derived from measured gaps. They were 0.91 and 0.93 eV off (root mean square). Half of the valence offsets were within 0.38 eV, but 19 missed by over 1 eV, and the worst by 3.9 eV. Sorted afterwards, those with a face that is said to be made neutral by a partly filled plane, or with a warning of a field, did no better than predicting no change, and those with a gap of over 6 eV were about 1.2 eV off. The work and the dipole are unchecked. About a fifth of the library was added after this comparison: most of its magnets, ordered alloys and semimetals, every crystal of over 24 atoms, and those with Pr, Nd or a noble gas.", "properties": {"valence offset": {"bar": "missed, with a mean error in a change of 0.92 eV, against a bar of 0.35 and 1.76 for predicting no change", "least_change_taken_as_resolved": "0.95 eV"}, "conduction offset": {"bar": "missed, with a mean error in a change of 0.70 eV, against a bar of 0.35 and 1.42 for predicting no change", "least_change_taken_as_resolved": "0.95 eV"}}}, "known_limit": "Our DFT code often warns that a k-mesh, which is shifted off Γ, lacks the crystal's symmetry. For 107 bulk crystals with that warning, the HSE06 gaps were within 0.1 eV of VASP's. Its effect on the slabs is untested.", "warnings": ["Nothing tests how far the two crystals would react in time, or whether this interface could be grown. Other faces, endings or oxygen contents can give very different values."], "caution": "Some of these results are doubtful; see the notes after them.", "substrate": {"formula": "NaF", "space_group": "Fm-3m", "lattice_lengths_A": [4.546, 4.546, 4.546], "face": "(100)", "cells_in_the_ending": 1, "outer_planes_before_relaxing": "NaF, NaF at 2.3 Å", "on_the_relaxed_bare_face": "each element's outermost atom lies at a depth of 0.0 Å for F and 0.0 Å for Na", "hse06_gap_eV": 8.84, "r2scan_rvv10_gap_without_spin_orbit_coupling_eV": 7.39, "spin_orbit_coupling_included": false, "bare_ionisation_energy_eV": 8.34, "bare_electron_affinity_eV": -0.49}, "film": {"formula": "ZrCoBi", "space_group": "F-43m", "lattice_lengths_A": [6.167, 6.167, 6.167], "face": "(100)", "cells_in_the_ending": 2, "outer_planes_before_relaxing": "Co, Zr₂Bi₂ at 1.5 Å", "on_the_relaxed_bare_face": "each element's outermost atom lies at a depth of 0.0 Å for Co, 0.8 Å for Bi and 1.1 Å for Zr", "note": "The lattice lengths are the unstrained crystal's, and the bare levels the strained film's.", "hse06_gap_eV": 1.3, "r2scan_rvv10_gap_without_spin_orbit_coupling_eV": 1.14, "spin_orbit_coupling_included": true, "bare_ionisation_energy_eV": 4.51, "bare_electron_affinity_eV": 3.21}, "fit": "2 cells of ZrCoBi(100) on 4 of NaF(100), with [001] along [011], in 41.3 Å² and 112 atoms; the film is strained by +4.2% and +4.2% in the plane and −1.8% along its normal", "values": {"valence_offset_eV": 5.05, "conduction_offset_eV": -2.49, "work_of_separation_J_per_m2": 0.49, "shortest_distance_across_A": 2.02, "interface_dipole_eV": 1.22, "alignment": "straddling (type I), with the lower conduction edge in ZrCoBi and the higher valence edge in ZrCoBi"}, "standard_errors": {}, "definitions": {"valence_offset_eV": "The film's valence edge less the substrate's.", "conduction_offset_eV": "The film's conduction edge less the substrate's.", "work_of_separation_J_per_m2": "The energy to part the interface into two relaxed slabs, with the film still strained.", "shortest_distance_across_A": "The shortest distance between an atom of the substrate and one of the film.", "interface_dipole_eV": "How far joining raises the film's levels against the substrate's, from where a common vacuum level puts them."}, "search": ["the learned potential PET-MAD, with D3's dispersion, relaxed 32 placings, and has a work of separation of 0.63 J/m² for this one", "NaF ends, before relaxing and in one cell of its face, in NaF, NaF at 2.3 Å", "ZrCoBi(100) is made neutral by a partly filled outer plane, and ends, before relaxing and in 2 cells of its face, in Co, Zr₂Bi₂ at 1.5 Å"], "other_endings": [], "bonding": "shortest distance across 2.02 Å (Co–F, the film's atom first); contacts within 1.17 times their covalent radii and 0.7 Å of both atoms' shortest: Co–F 2.4 per nm² at 2.02 Å, Bi–Na 4.8 per nm² at 3.31–3.32 Å, Zr–Na 4.8 per nm² at 3.73 Å", "structure": {"cell_A": [[6.429, 0.0, 0.0], [0.0, 6.429, 0.0], [0.0, 0.0, 56.0]], "symbols": "Na F Na F Na F Na F Na F Na F Na F Na F Na F Na F Na F Na F Na F Na F Na F Na F Na F Na F Na F Na F Na F Na F Na F Na F Na F Na F Na F Na F Na F Na F Na F Na F Co Zr Bi Zr Bi Co Co Zr Bi Zr Bi Co Co Zr Bi Zr Bi Co Co Zr Bi Zr Bi Co Co Zr Bi Zr Bi Co Co Zr Bi Zr Bi Co Co Zr Bi Zr Bi Co Co Zr Bi Zr Bi Co", "substrate_atoms": 64, "positions_from_the_learned_potential_A": [[1.61, 1.6, 7.16], [0.0, 6.43, 7.13], [3.22, 3.22, 9.44], [1.61, 1.61, 9.44], [1.61, 1.61, 11.73], [0.0, 3.21, 11.73], [0.0, 0.0, 14.01], [1.61, 1.61, 14.01], [1.61, 1.61, 16.28], [3.21, 0.0, 16.28], [6.42, 0.0, 18.54], [1.6, 1.61, 18.59], [1.62, 1.61, 20.85], [6.42, 0.02, 20.88], [0.06, 6.4, 23.1], [1.62, 1.62, 23.16], [1.61, 4.82, 7.16], [0.0, 3.21, 7.13], [3.22, 0.0, 9.44], [1.61, 4.83, 9.44], [1.61, 4.82, 11.73], [0.0, 6.43, 11.73], [0.0, 3.21, 14.01], [1.61, 4.82, 14.01], [1.61, 4.82, 16.28], [3.21, 3.21, 16.28], [0.0, 3.22, 18.55], [1.61, 4.82, 18.59], [1.62, 4.84, 20.83], [6.42, 3.21, 20.91], [0.06, 3.26, 23.19], [1.63, 4.83, 23.11], [4.82, 1.6, 7.16], [3.22, 6.43, 7.13], [0.01, 3.22, 9.44], [4.83, 1.61, 9.44], [4.82, 1.61, 11.73], [3.21, 3.21, 11.73], [3.21, 0.0, 14.01], [4.82, 1.61, 14.01], [4.82, 1.61, 16.28], [6.43, 0.0, 16.28], [3.21, 0.0, 18.54], [4.82, 1.61, 18.57], [4.83, 1.62, 20.79], [3.24, 0.03, 20.91], [3.2, 6.41, 23.2], [4.85, 1.62, 23.49], [4.82, 4.82, 7.16], [3.22, 3.21, 7.13], [0.01, 0.0, 9.44], [4.83, 4.83, 9.44], [4.82, 4.82, 11.73], [3.21, 6.43, 11.73], [3.21, 3.21, 14.01], [4.82, 4.82, 14.01], [4.82, 4.82, 16.28], [6.43, 3.21, 16.28], [3.21, 3.21, 18.54], [4.83, 4.82, 18.59], [4.83, 4.83, 20.85], [3.24, 3.21, 20.88], [3.19, 3.26, 23.1], [4.84, 4.83, 23.17], [1.65, 4.92, 48.87], [3.11, 6.38, 47.69], [6.35, 0.23, 48.01], [0.19, 3.46, 47.69], [3.38, 3.19, 48.0], [1.66, 1.71, 46.29], [4.87, 4.92, 46.29], [3.26, 3.31, 44.87], [0.05, 3.31, 44.77], [0.05, 0.09, 44.87], [3.26, 0.1, 44.77], [1.66, 4.92, 43.3], [4.87, 1.7, 43.3], [3.26, 0.09, 41.79], [0.05, 0.09, 41.79], [0.05, 3.31, 41.79], [3.26, 3.31, 41.79], [1.66, 1.7, 40.27], [4.87, 4.92, 40.27], [3.26, 3.31, 38.76], [0.05, 3.31, 38.76], [0.05, 0.09, 38.76], [3.26, 0.09, 38.76], [1.66, 4.92, 37.24], [4.87, 1.7, 37.24], [3.26, 0.09, 35.73], [0.05, 0.09, 35.73], [0.05, 3.31, 35.73], [3.26, 3.31, 35.73], [1.66, 1.7, 34.22], [4.87, 4.92, 34.22], [3.26, 3.31, 32.7], [0.05, 3.31, 32.7], [0.05, 0.09, 32.7], [3.26, 0.09, 32.7], [1.66, 4.92, 31.19], [4.87, 1.7, 31.19], [3.27, 0.09, 29.62], [0.05, 0.09, 29.72], [0.03, 3.3, 29.63], [3.25, 3.31, 29.73], [1.66, 1.7, 28.19], [4.86, 4.91, 28.19], [3.42, 3.15, 26.81], [0.15, 3.41, 26.52], [6.31, 0.25, 26.8], [3.14, 6.41, 26.52], [4.87, 1.68, 25.48]], "relaxed_positions_A": [[1.61, 1.6, 7.16], [0.0, 6.43, 7.13], [3.22, 3.22, 9.44], [1.61, 1.61, 9.44], [1.61, 1.61, 11.73], [0.0, 3.21, 11.73], [0.0, 0.0, 14.01], [1.61, 1.61, 14.01], [1.61, 1.61, 16.28], [3.21, 0.0, 16.28], [6.43, 0.01, 18.56], [1.61, 1.61, 18.57], [1.62, 1.62, 20.86], [6.42, 0.02, 20.85], [0.05, 6.4, 23.13], [1.62, 1.62, 23.1], [1.61, 4.82, 7.16], [0.0, 3.21, 7.13], [3.22, 0.0, 9.44], [1.61, 4.83, 9.44], [1.61, 4.82, 11.73], [0.0, 6.43, 11.73], [0.0, 3.21, 14.01], [1.61, 4.82, 14.01], [1.61, 4.82, 16.28], [3.21, 3.21, 16.28], [0.0, 3.22, 18.57], [1.61, 4.83, 18.57], [1.62, 4.83, 20.84], [6.42, 3.21, 20.87], [0.05, 3.26, 23.22], [1.62, 4.84, 23.06], [4.82, 1.6, 7.16], [3.22, 6.43, 7.13], [0.01, 3.22, 9.44], [4.83, 1.61, 9.44], [4.82, 1.61, 11.73], [3.21, 3.21, 11.73], [3.21, 0.0, 14.01], [4.82, 1.61, 14.01], [4.82, 1.61, 16.28], [6.43, 0.0, 16.28], [3.22, 0.01, 18.57], [4.83, 1.61, 18.57], [4.83, 1.62, 20.86], [3.24, 0.03, 20.87], [3.19, 6.41, 23.23], [4.84, 1.63, 23.44], [4.82, 4.82, 7.16], [3.22, 3.21, 7.13], [0.01, 0.0, 9.44], [4.83, 4.83, 9.44], [4.82, 4.82, 11.73], [3.21, 6.43, 11.73], [3.21, 3.21, 14.01], [4.82, 4.82, 14.01], [4.82, 4.82, 16.28], [6.43, 3.21, 16.28], [3.22, 3.22, 18.56], [4.83, 4.83, 18.57], [4.83, 4.83, 20.86], [3.24, 3.21, 20.85], [3.19, 3.26, 23.13], [4.83, 4.84, 23.1], [1.63, 4.9, 48.92], [3.1, 6.36, 47.73], [6.33, 0.21, 48.05], [0.18, 3.44, 47.73], [3.37, 3.17, 48.05], [1.64, 1.69, 46.34], [4.85, 4.9, 46.34], [3.24, 3.3, 44.91], [0.03, 3.3, 44.81], [0.03, 0.08, 44.91], [3.24, 0.08, 44.81], [1.64, 4.9, 43.34], [4.85, 1.68, 43.34], [3.25, 0.08, 41.83], [0.03, 0.08, 41.83], [0.03, 3.29, 41.83], [3.25, 3.29, 41.83], [1.64, 1.68, 40.32], [4.85, 4.9, 40.32], [3.25, 3.29, 38.8], [0.03, 3.29, 38.8], [0.03, 0.08, 38.8], [3.25, 0.08, 38.8], [1.64, 4.9, 37.29], [4.85, 1.68, 37.29], [3.25, 0.08, 35.77], [0.03, 0.08, 35.77], [0.03, 3.29, 35.77], [3.25, 3.29, 35.77], [1.64, 1.68, 34.26], [4.85, 4.9, 34.26], [3.25, 3.29, 32.75], [0.03, 3.29, 32.75], [0.03, 0.08, 32.75], [3.25, 0.08, 32.75], [1.64, 4.9, 31.23], [4.85, 1.68, 31.23], [3.27, 0.1, 29.67], [0.06, 0.05, 29.76], [0.0, 3.26, 29.67], [3.22, 3.31, 29.77], [1.64, 1.68, 28.23], [4.85, 4.89, 28.23], [3.46, 3.07, 26.84], [0.19, 3.44, 26.53], [6.24, 0.29, 26.84], [3.08, 6.34, 26.54], [4.85, 1.67, 25.46]], "largest_force_eV_per_A": 0.007}, "notes_on_the_results": {"warnings": ["In the slab of ZrCoBi, the elements' potentials have shifted from the bulk's by amounts that differ by 0.29 eV, and their mean places its edges.", "Alone, the slab of ZrCoBi has states deep in its gap, as a face that isn't fully reconstructed does. Its bare levels, the dipole and the work may therefore be far from a real surface's, and so may the line-up where the crystals hardly bond.", "The joined cell has next to no gap in r²SCAN, so the offsets depend on how the states there are filled."]}, "run_times": ["structure search with the learned potential PET-MAD and D3 (112 atoms): 173 s on 16 vCPUs (AMD EPYC).", "r²SCAN+rVV10 potentials and edges of a bulk crystal in our DFT code, 2 runs (2 to 3 atoms): 4 to 6 s each on 16 vCPUs (AMD EPYC).", "HSE06 band edges of a bulk crystal in our DFT code, 2 runs (2 to 3 atoms): 6 to 12 s each on 16 vCPUs (AMD EPYC, Intel Xeon).", "r²SCAN+rVV10 relaxation of a slab in our DFT code, 3 runs (48 to 112 atoms): 50 to 668 s each on 16 vCPUs (AMD EPYC).", "r²SCAN+rVV10 single point of a slab in our DFT code, 3 runs (48 to 112 atoms): 27 to 293 s each on 16 vCPUs (AMD EPYC, Intel Xeon)."]}